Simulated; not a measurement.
{"formula": "La2GeRuO8", "space_group": "C2", "property": "lattice thermal conductivity", "of": {"temperature_K": 300}, "method": {"name": "harmonic phonons by finite displacements in r²SCAN", "program": "Our DFT code for the forces and phonopy 4.13 for the interpolation, with our own scripts for the force constants and sums", "known_error": "In our tests of r²SCAN, 11 of 136 crystals with a measured structure had an imaginary mode, and in 7 crystals whose lowest mode was at 20i to 73i cm⁻¹, VASP's lay within 9 cm⁻¹ of it."}, "notes": ["Wavevectors q are in the reciprocal axes of the conventional cell. After ≡ comes the shortest equivalent one.", "The remaining notes are on the crystal's structure and ground state.", "r²SCAN can choose the wrong magnetic order, or give one to a crystal that really has none."], "caution": "The crystal's structure or ground state is in some doubt; see the notes after the results.", "values": {"conductivity_W_per_m_K": null}, "structure": {"cell": {"a": 7.178, "b": 11.668, "c": 5.023, "beta": 130.2}, "sites": [["La", "2a", 0, 0, 0], ["La", "2b", 0, 0.2664, 0.5], ["Ge", "2a", 0, 0.5164, 0], ["Ru", "2b", 0, 0.7232, 0.5], ["O", "4c", 0.1292, 0.8288, 0.3973], ["O", "4c", 0.1495, 0.4295, 0.9036], ["O", "4c", 0.2043, 0.5989, 0.3915], ["O", "4c", 0.2347, 0.175, 0.0744]], "relaxed_in": "r²SCAN", "starting_structure": "a guess, made by putting other elements into another crystal's structure, and relaxing or resizing it with learned potentials"}, "ground_state": {"method": "r²SCAN", "program": "our DFT code", "energy_above_hull_meV_per_atom": 20, "magnetic_order": "antiferromagnetic"}, "notes_on_the_results": {"notes": ["No conductivity was calculated, since the Boltzmann equation needs every phonon to be real.", "There are imaginary modes at 3 of the 6 wavevectors that were calculated. The lowest calculated mode is 82i cm⁻¹ at the zone-boundary point q = (1, 0, 0) ≡ (0, 1, 0). It has 42% of its kinetic energy on O, 30% on La and 18% on Ru, and moves the atoms mostly along a. O moves furthest. So the crystal would distort at 0 K, unless zero-point motion prevents it. Heat can make such a structure stable, which harmonic phonons can't show.", "The remaining notes are on the crystal's structure and ground state.", "Without a U, the gap in r²SCAN of a compound with moments on an open d shell can be several times too narrow.", "The ground state leaves out spin–orbit coupling, which is strong on Ru, and can change or remove the moments, and with them the order and any gap."]}, "run_times": {"this_property": ["Our DFT code, r²SCAN single point, 171 runs (spin-polarised): from 22 s (24 atoms, 180 k-points) to 2.2 min (48 atoms, 90 k-points) on 16 vCPUs, summing to 3.4 h.", "Our DFT code, PBEsol+U single point, 4 runs (24 atoms, spin-polarised): from 14 s (16 k-points, light settings) to 26 s (32 k-points) on 4 vCPUs (AMD EPYC), summing to 80 s.", "Our DFT code, PBEsol+U single point (24 atoms, 128 k-points, spin-polarised): 29 s on 16 vCPUs (AMD EPYC).", "Our DFT code, PBEsol+U search for the lowest filling of the orbitals, 2 runs (24 atoms, 8 k-points, spin-polarised, light settings): 10 to 38 s each on 4 vCPUs (AMD EPYC).", "Our DFT code, PBEsol+U relaxation (24 atoms, 60 k-points, spin-polarised, 7 steps): 32 s on 16 vCPUs (AMD EPYC).", "Our DFT code, PBEsol+U single point with band energies, 2 runs (24 atoms, 128 k-points, spin-polarised): 22 s (bands at 10 k-points) and 39 s (bands at 132 k-points) on 16 vCPUs (AMD EPYC).", "Our DFT code, PBEsol+U DFPT permittivity and Born charges with their ground state (24 atoms, 128 k-points, further k-points of its own for the field's response, spin-polarised): 96 s on 16 vCPUs (AMD EPYC).", "phonopy, phonon spectrum and thermal properties from given force constants (12 atoms): 8 s on 4 vCPUs (AMD EPYC).", "phonopy, phonon density of states from given force constants (12 atoms): 5 s on 4 vCPUs (AMD EPYC).", "Together these used 55 vCPU-hours."]}}